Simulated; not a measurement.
{"formula": "BiO2", "space_group": "Pnna", "property": "orbital make-up of the electronic states", "method": {"name": "r²SCAN, with Löwdin's projections of the states", "program": "our DFT code", "known_error": "In our tests on 61 crystals, our DFT code and VASP agreed within 0.05 eV on a centre and 1 point on a share nine times in ten, but another choice of orbitals often changes a share by 10 to 60% of itself, and typically moves a centre by 0.1 eV, or by 0.3 for an early metal's d and 0.7 for a metal's p."}, "notes": ["Our DFT code projects the states on free atoms' orbitals, made orthogonal by Löwdin's method, and our own script averages over energy, so counts and shares are approximate.", "A shell's centre is the mean energy of the middle 80% of its filled states, over all its element's atoms, and its marks are the means around their 10% and 90% points. Its count includes its share of the bonds, so a formally empty shell has one too.", "What a shell has below the lowest energy that is counted, as in the 2s bands of N, O and F, is left out, so its count can be short.", "Energies are from the valence-band top, and states are counted down to −12 eV, or −17 for Bi 6s. A shell may have gaps between its marks, so its centre is a mean and needn't be a level. Weight in a distant band can pull a mark far out, and the centre too.", "The shares of the highest filled and the lowest empty state are means over any states that are degenerate with them. Those within 0.3 eV can differ, since a flatter band nearby can outweigh that state.", "The rest of the states lies in shells that aren't named, such as most elements' outer s, or in no orbital, as between the atoms.", "These states are calculated without spin–orbit coupling, which would split Bi 6p.", "The remaining notes are on the crystal's structure and ground state.", "The gap in r²SCAN is typically 20 to 30% too narrow, by our tests."], "values": {"filled_shells": {"Bi 6s": {"electrons_per_atom": 1.4, "centre_eV": -8.25, "lower_mark_eV": -10.0, "upper_mark_eV": -2.0}, "Bi 6p": {"electrons_per_atom": 1.2, "centre_eV": -3.52, "lower_mark_eV": -5.2, "upper_mark_eV": -1.5}, "O 2p": {"electrons_per_atom": 5.0, "centre_eV": -2.05, "lower_mark_eV": -5.5, "upper_mark_eV": -0.5}}, "shares_within_0.3_eV_of_the_valence_band_top_percent": {"O 2p": 79, "Bi 6s": 13, "Bi 6p": 6, "the rest": 2}, "shares_within_0.3_eV_of_the_conduction_band_bottom_percent": {"O 2p": 54, "Bi 6s": 27, "Bi 6p": 11, "the rest": 8}, "shares_of_the_highest_filled_state_percent": {"O 2p": 76, "Bi 6s": 14, "Bi 6p": 7, "the rest": 2}, "shares_of_the_lowest_empty_state_percent": {"O 2p": 53, "Bi 6s": 23, "Bi 6p": 14, "the rest": 10}}, "structure": {"cell": {"a": 5.805, "b": 12.079, "c": 5.096}, "sites": [["Bi", "4c", 0.25, 0, 0.2237], ["Bi", "4d", 0.6313, 0.25, 0.25], ["O", "8e", 0.0761, 0.0951, 0.9255], ["O", "8e", 0.1283, 0.6792, 0.0047]], "relaxed_in": "r²SCAN", "starting_structure": "a guess, made by putting other elements into another crystal's structure, and relaxing or resizing it with learned potentials"}, "ground_state": {"method": "r²SCAN", "program": "our DFT code", "energy_above_hull_meV_per_atom": 1, "magnetic_order": "none"}, "run_times": {"this_property": ["Our DFT code, r²SCAN single point with density of states (24 atoms, 75 k-points, 550-point k-mesh for the density of states): 36 s on 16 vCPUs (AMD EPYC)."]}}